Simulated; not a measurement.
{"title": "Diffusion of Pt through ZrB₂, as an interstitial", "series": ["Guests in ZrB₂, between the sites", "Pt in conducting borides, oxides and phosphides, between the sites"], "method": "Plane-wave PAW DFT in our DFT code, in a neutral periodic cell of the ideal crystal, of fixed size, at 0 K, with no zero-point energy or spin–orbit coupling. The learned potentials PET-MAD-S 1.6 and PET-OMat-S 1.0 proposed starting structures, and give none of the values. r²SCAN relaxed them with quicker settings: a 2×2×2 k-mesh, a smearing of 0.2 eV, coarser grids, larger cores for a host's late metals, and plane waves that fade out around 390 eV. r²SCAN's energies are single points at those structures, on a 5×5×5 mesh (interpolated from a coarser one) with that cutoff at 570 eV and a search for lower electronic and magnetic states, and are extrapolated from a smearing of 0.1 eV to none. PBEsol, RPBE and optB86b-vdW gave single points on the coarse mesh, with spin only where r²SCAN has moments and with those structures stretched to each one's own lattice, and take r²SCAN's correction for the mesh.", "search": "As the barrier was high, each potential led a search of its own. In the one that is kept, the potential found 23 forms and tried 182 paths between them. Over both, r²SCAN made 117 relaxations, screened the saddles that could matter by single points, and made 110 climbing-image elastic bands, from bent starts. No saddle's vibrations were calculated. The search lets the guest push out a host atom that stays near, but adds no other defect to the ideal crystal. This is diffusion through the perfect lattice, while in a real film grain boundaries are often much faster.", "definitions": "The migration barrier is the highest saddle of the lowest path found on which the guest can travel without end, over the defect's lowest form. The highest saddle over the guest's own element is the solution energy plus the barrier. The guest comes from face-centred cubic Pt. A relaxation volume is by how much the defect would swell the crystal at a fixed shape (which the bulk modulus also assumes), and directions are on the conventional cell's three axes.", "known_errors": "Interstitials' barriers in compounds haven't been checked against measurements. In tests, a final mesh 1.6 times as dense moved 9 barriers by 0.01 eV on average (0.4% of their size, and 0.03 eV at most), and 21 vacancies' formation energies by 0.03 eV on average (1.4% of their size, and 0.13 eV at most). Cells of twice the size moved 14 barriers by 0.09 eV on average (3.0% of their size, and 0.39 eV at most), and 12 vacancies' formation energies by 0.07 eV on average (2.3% of their size, and 0.29 eV at most). VASP in our DFT code's place moved 7 barriers by 0.01 eV on average (0.3% of their size, and 0.02 eV at most), and 4 vacancies' formation energies by 0.01 eV on average (0.3% of their size, and 0.02 eV at most). The search can miss a lower path or form. Of 53 routes that a test searched again, twice as hard and with other potentials, 4 ended with a saddle or a resting form over 0.1 eV lower, and 2 with one that much higher, by up to 23% of the barrier. ", "host": {"name": "ZrB₂", "structure": "AlB₂ type", "space_group": "P6/mmm (191)", "r²SCAN lattice constants, Å": [3.168, 3.168, 3.551], "r²SCAN bulk modulus, GPa": 243, "supercell": "192 sites, at least 12.67 Å from their images", "formation energy, eV per atom": {"r²SCAN": -1.07, "PBEsol": -1.08, "RPBE": -1.0, "optB86b-vdW": -1.05}, "r²SCAN mean Bader charges, e": {"Zr": 1.65, "B": -0.83}, "r²SCAN chemical potentials, in eV from the pure elements'": {"Zr-rich": {"Zr": 0.0, "B": -1.6}, "B-rich": {"Zr": -3.2, "B": 0.0}}}, "values": {"migration barrier, eV": {"r²SCAN": 4.44, "PBEsol": 4.3, "RPBE": 4.21, "optB86b-vdW": 4.33}, "solution energy, eV": {"r²SCAN": 7.09, "PBEsol": 7.43, "RPBE": 7.02, "optB86b-vdW": 7.23}, "highest saddle over the guest's own element, eV": {"r²SCAN": 11.52, "PBEsol": 11.74, "RPBE": 11.23, "optB86b-vdW": 11.56}, "directions": "That barrier is for travel within the (0 0 1) plane or any equivalent.", "migration barrier in all three dimensions (an upper bound), eV": {"r²SCAN": 4.46, "PBEsol": 4.34, "RPBE": 4.25, "optB86b-vdW": 4.34}, "with the guest never resting on a host atom's site": {"lowest such form over the lowest of all, eV": {"r²SCAN": 4.13, "PBEsol": 3.9, "RPBE": 3.94, "optB86b-vdW": 3.94}, "migration barrier from that form, eV": {"r²SCAN": 0.33, "PBEsol": 0.45, "RPBE": 0.31, "optB86b-vdW": 0.4}}, "agreement": "r²SCAN, PBEsol, RPBE and optB86b-vdW put the migration barrier from 4.21 to 4.44 eV, a spread of 5% of r²SCAN's value."}, "rates": {"about": "Each is log₁₀ of a rate in s⁻¹, as ν exp(−E/kT) with that functional's energy. ν is 6.7 THz, the frequency in a sine-shaped well of the limiting hop's r²SCAN height, length and mass. That leaves out the entropy and the number of equivalent hops, which can add two or more decades, and an error of 0.1 eV is 0.75 decades at 400 °C.", "one interstitial's passages over the highest saddle": {"100 °C": {"r²SCAN": -47.1, "PBEsol": -45.3, "RPBE": -44.0, "optB86b-vdW": -45.6}, "400 °C": {"r²SCAN": -20.4, "PBEsol": -19.4, "RPBE": -18.7, "optB86b-vdW": -19.6}, "800 °C": {"r²SCAN": -8.0, "PBEsol": -7.4, "RPBE": -6.9, "optB86b-vdW": -7.5}}}, "the lowest form, in r²SCAN": {"form": "The guest is on a site of B, 0.07 Å from its centre. Empty or shared site: B (1.8 Å from the guest). An atom of B (2.1 Å from the guest) lies off the sites, 1.46 Å from an atom of B. An atom of B (2.1 Å from the guest) lies off the sites, 1.46 Å from an atom of B.", "guest's nearest atoms' distances, Å": {"B": [2.07, 2.07, 2.07, 2.07], "Zr": [2.67, 2.67, 2.69, 2.69, 2.69, 2.69]}, "guest's moment, μB": 0.0, "relaxation volume, Å³": 29.6, "atoms around the guest (x y z from it, Å)": "B 1.32 -1.60 0.00; B 2.04 -0.34 0.00; B -0.04 2.07 0.00; B -1.81 -1.00 0.00; Zr -1.68 0.97 -1.84; Zr -1.68 0.97 1.84; Zr -0.11 -1.91 -1.89; Zr 1.60 1.05 1.89; Zr -0.11 -1.91 1.89; Zr 1.60 1.05 -1.89; B 1.56 2.86 0.00; B -1.70 -2.78 0.00; B -1.64 2.82 0.00; B -3.26 0.00 0.00; B 1.45 -3.11 0.00; B 3.42 0.30 0.00"}, "the highest saddle, in r²SCAN": {"on a hop in which": "an atom of B moves 1.65 Å and the guest moves 1.34 Å", "guest's nearest atoms' distances, Å": {"B": [1.84, 1.93, 2.08, 2.23], "Zr": [2.32, 2.39]}, "guest's Bader charge, e": -1.54, "guest's Bader volume, Å³": 16.8, "guest's moment, μB": 0.0, "relaxation volume, Å³": 32.0, "atoms around the guest (x y z from it, Å)": "B -0.41 -1.79 -0.13; B 1.92 -0.17 -0.15; B -2.06 -0.25 -0.14; B 1.52 1.63 -0.12; Zr -0.25 0.86 2.13; Zr -0.23 0.83 -2.23; B -1.82 1.60 -0.10; B -0.19 2.51 -0.10; Zr 1.39 -2.06 1.67; Zr 1.39 -2.06 -1.86; Zr -1.82 -2.08 1.71; B -0.20 -3.30 -0.09; B 3.13 -1.22 -0.10; Zr -1.83 -2.10 -1.92"}, "path": {"about": "Energies here are r²SCAN's with the quicker settings, over form A, which is the lowest with the final ones. These hops can be repeated without end, and each round advances the guest by 1.58 Å along [1 1 0] on average.", "forms": {"A": {"energy, eV": 0.0, "form": "The guest is on a site of B, 0.07 Å from its centre. Empty or shared site: B (1.8 Å from the guest). An atom of B (2.1 Å from the guest) lies off the sites, 1.46 Å from an atom of B. An atom of B (2.1 Å from the guest) lies off the sites, 1.46 Å from an atom of B."}, "B": {"energy, eV": 0.84, "form": "The guest is on a site of B, 0.18 Å from its centre. An atom of B (2.3 Å from the guest) lies off the sites, 1.52 Å from an atom of B."}, "C": {"energy, eV": 1.03, "form": "The guest is on a site of B, 0.03 Å from its centre. An atom of B (2.0 Å from the guest) lies off the sites, 1.67 Å from an atom of B."}, "D": {"energy, eV": 0.93, "form": "The guest is on a site of B, 0.05 Å from its centre. Empty or shared site: B (1.8 Å from the guest). An atom of B (2.1 Å from the guest) lies off the sites, 1.52 Å from an atom of B. An atom of B (2.1 Å from the guest) lies off the sites, 1.52 Å from an atom of B."}, "E": {"energy, eV": 4.47, "form": "The guest lies off the sites, 1.29 Å from the nearest."}}, "hops": [{"from": "A", "to": "B", "in which": "an atom of B moves 0.88 Å, an atom of B moves 0.81 Å and an atom of B moves 0.7 Å", "top, eV": 1.37}, {"from": "B", "to": "C", "in which": "an atom of B moves 0.99 Å", "top, eV": 1.16}, {"from": "C", "to": "B", "in which": "an atom of B moves 0.99 Å", "top, eV": 1.16}, {"from": "B", "to": "A", "in which": "an atom of B moves 0.88 Å, an atom of B moves 0.81 Å and an atom of B moves 0.7 Å", "top, eV": 1.37}, {"from": "A", "to": "D", "in which": "an atom of B moves 1.06 Å and an atom of B moves 1.05 Å", "top, eV": 1.25}, {"from": "D", "to": "E", "in which": "an atom of B moves 1.65 Å and the guest moves 1.34 Å", "top, eV": 4.49}, {"from": "E", "to": "D", "in which": "an atom of B moves 1.65 Å and the guest moves 1.34 Å", "top, eV": 4.49}, {"from": "D", "to": "A", "in which": "an atom of B moves 1.06 Å and an atom of B moves 1.05 Å", "top, eV": 1.25}]}, "run_times": ["r²SCAN relaxation of the perfect supercell, in our DFT code (192 atoms): 78 s on 16 vCPUs (AMD EPYC).", "r²SCAN single points at the full cutoff, on the fine mesh with a search for lower electronic states, and on the coarse mesh, in our DFT code, 5 runs (192 to 193 atoms): 40 to 53 s each on one H100.", "single points in PBEsol, RPBE, optB86b-vdW, in our DFT code, 2 runs (192 to 193 atoms): 13 to 50 s each on one H100.", "relaxations of a reference crystal or molecule in each functional, in our DFT code, 8 runs (1 to 36 atoms): 13 to 83 s each on 8 vCPUs (AMD EPYC, Intel Xeon).", "a search for forms and paths with the learned potential PET-OMat-S 1.0, which only proposes structures (193 atoms): 7,956 s on 8 vCPUs (AMD EPYC).", "a stretch of the search for the lowest path, which is many r²SCAN relaxations and elastic bands, in our DFT code, 3 runs (193 atoms): 439 to 2,706 s each on one H100.", "a search for forms and paths with the learned potential PET-MAD-S 1.6, which only proposes structures (193 atoms): 10,167 s on 8 vCPUs (AMD EPYC)."]}